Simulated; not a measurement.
{"formula": "Sr2Ag6P5", "space_group": "I4/mmm", "property": "orbital make-up of the electronic states", "method": {"name": "r²SCAN, with Löwdin's projections of the states", "program": "our DFT code", "known_error": "In our tests on 61 crystals, our DFT code and VASP agreed within 0.05 eV on a centre and 1 point on a share nine times in ten, but another choice of orbitals often changes a share by 10 to 60% of itself, and typically moves a centre by 0.1 eV, or by 0.3 for an early metal's d and 0.7 for a metal's p."}, "notes": ["Our DFT code projects the states on free atoms' orbitals, made orthogonal by Löwdin's method, and our own script averages over energy, so counts and shares are approximate.", "A shell's centre is the mean energy of the middle 80% of its filled states, over all its element's atoms, and its marks are the means around their 10% and 90% points. Its count includes its share of the bonds, so a formally empty shell has one too.", "Energies are from the Fermi level, and states are counted down to −12 eV, or −17 for P 3p. A shell may have gaps between its marks, so its centre is a mean and needn't be a level. Weight in a distant band can pull a mark far out, and the centre too.", "Densities of states are of both spins, and are converged to about 5%, except beside narrow peaks and in dips. Those at the Fermi level are averaged over about 0.1 eV, so beside a steep edge they take in its tail.", "The rest of the states lies in shells that aren't named, such as most elements' outer s, or in no orbital, as between the atoms. Most metals' empty p shells aren't projected on, so their neighbours' counts and shares take in part of that weight.", "The empty d shell of Sr is projected on for the shares, and not for the counts.", "The d shell of Sr is wide enough to take in part of the neighbours' states, so its weight at the Fermi level can be too high."], "values": {"filled_shells": {"Ag 4d": {"electrons_per_atom": 9.8, "centre_eV": -5.09, "lower_mark_eV": -6.2, "upper_mark_eV": -3.5}, "P 3p": {"electrons_per_atom": 4.2, "centre_eV": -3.82, "lower_mark_eV": -6.9, "upper_mark_eV": -0.9}}, "states_at_the_fermi_level_per_eV_per_atom": 0.19, "mean_states_per_eV_per_atom_in_ranges_from_the_fermi_level": {"−1.5 to 0 eV": 0.3, "−0.3 to 0 eV": 0.22, "0 to 0.3 eV": 0.15, "0 to 1.5 eV": 0.26}, "shares_at_the_fermi_level_percent": {"P 3p": 65, "Ag 4d": 16, "Sr 4d": 6, "the rest": 14}, "states_at_the_fermi_level_per_eV_per_atom_of_its_element": {"Sr 4d": 0.068, "Ag 4d": 0.064, "P 3p": 0.32}}, "structure": {"cell": {"a": 4.341, "c": 27.242}, "sites": [["Sr", "4e", 0, 0, 0.1496], ["Ag", "4d", 0, 0.5, 0.25], ["Ag", "8g", 0, 0.5, 0.0543], ["P", "2a", 0, 0, 0], ["P", "4e", 0, 0, 0.3055], ["P", "4e", 0, 0, 0.3874]], "relaxed_in": "r²SCAN", "starting_structure": "a guess, made by putting other elements into another crystal's structure, and relaxing or resizing it with learned potentials"}, "ground_state": {"method": "r²SCAN", "program": "our DFT code", "energy_above_hull_meV_per_atom": 81, "magnetic_order": "none"}, "notes_on_the_results": {"notes": ["Within 1.5 eV of the Fermi level the density of states, per eV and atom and averaged over about 0.1 eV, is highest (0.60) at +1.05 eV. It stays above half of that from +0.88 to +1.43 eV. Within 1.5 eV of the Fermi level it is lowest (0.081) at +0.45 eV."]}, "run_times": {"this_property": ["Our DFT code, r²SCAN single point with density of states, 2 runs (13 atoms, 8×8×8 k-mesh, 15×15×15 k-mesh for the density of states): 37 to 42 s each on 16 vCPUs (AMD EPYC).", "Of these, the runs added for the analysis of the shells (methods run: r²SCAN) used 9.9 vCPU-minutes.", "Of these, the runs added for the analysis of the Fermi level (methods run: r²SCAN) used 11 vCPU-minutes.", "A calculation may also rest on runs that weren't added for it."]}}